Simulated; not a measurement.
{"formula": "Sr3Ir2H12", "space_group": "P-3m1", "property": "effective masses", "method": {"name": "r²SCAN without spin–orbit coupling or phonons, as the bare bands' conductivity masses, averaged over each edge's carriers at 300 K", "program": "The DFT code and BoltzTraP2 26.3.1"}, "notes": ["A carrier's mass is the harmonic mean over directions.", "The distance to the next band is the least at one k-point, among the states within 0.1 eV of the edge.", "Spin–orbit coupling on its heavy atoms can change the masses markedly.", "Coordinates of k are in the reciprocal axes of the conventional cell.", "The remaining notes are on the crystal's structure and ground state.", "The gap in r²SCAN is typically 20 to 30% too narrow, by our tests.", "With spin–orbit coupling a gap in r²SCAN is usually too narrow, so it needn't be nearer the real one than the gap without."], "caution": "Some of these results are doubtful; see the notes after them.", "values": {"electron_mass_mₑ": 0.9, "electron_masses_by_direction_mₑ": {"in the ab plane": 0.78, "along c": 1.3}, "electron_density_of_states_mass_mₑ": 3.5, "effective_density_of_conduction_states_at_300_K_per_cm3": 1.6e+20, "conduction_bottom_at": "near k = (0, 0.46, 0.14)", "distance_to_the_next_conduction_band_eV": 0.66, "hole_mass_mₑ": 8.9, "hole_masses_by_direction_mₑ": {"in the ab plane": 9.8, "along c": 7.6}, "hole_density_of_states_mass_mₑ": 18, "effective_density_of_valence_states_at_300_K_per_cm3": 1.9e+21, "valence_top_at": "near k = (0.21, 0.17, 0)", "distance_to_the_next_valence_band_eV": 0.0}, "structure": {"cell": {"a": 5.191, "c": 8.509}, "sites": [["Sr", "1a", 0, 0, 0], ["Sr", "2d", "1/3", "2/3", 0.3609], ["Ir", "2d", "1/3", "2/3", 0.7528], ["H", "6i", 0.1798, 0.8202, 0.641], ["H", "6i", 0.4809, 0.5191, 0.87]], "relaxed_in": "r²SCAN", "starting_structure": "a guess, made by putting other elements into another crystal's structure, and relaxing or resizing it with learned potentials"}, "ground_state": {"method": "r²SCAN", "program": "dft", "energy_above_hull_meV_per_atom": 0, "magnetic_order": "none"}, "notes_on_the_results": {"on_the_method": {"known_error": "We have no test on bands as narrow as its holes', whose masses depend strongly on the functional, and whose real carriers often hop as small polarons."}}, "run_times": {"this_property": ["r²SCAN single point with band energies, 2 runs (17 atoms, 75 k-points): 5 s (bands at 2 k-points) and 10 s (bands at 40 k-points) on 4 vCPUs.", "r²SCAN single point with band energies, 4 runs (17 atoms, 75 k-points): from 6 s (bands at 259 k-points) to 11 s (bands at 320 k-points) on 16 vCPUs, summing to 35 s.", "BoltzTraP2, band interpolation and Boltzmann transport (17 atoms, 10 bands, 510 irreducible k-points): 8 s on 4 vCPUs (Intel Xeon).", "Together these used 11 vCPU-minutes."]}}